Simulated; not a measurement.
{"formula": "FrRbTiSe3", "space_group": "C2/m", "property": "Bader charges", "method": {"name": "r²SCAN+rVV10, with Bader's analysis of the density", "program": "our DFT code", "known_error": "In our tests on over 100 crystals, our DFT code's and VASP's mean charges of an element differed by 0.01 e in the median, and by about 0.3 e at most, in perchlorates, where our DFT code's match a calculation with all the electrons."}, "notes": ["A Bader charge is not an oxidation state: in a salt it's usually smaller, and in an alloy it also counts how the atoms share the space.", "Our own script averages the atoms' charges, and gives any maximum of the density on a bond between two like atoms of a non-metal or metalloid to those atoms.", "The values leave out spin–orbit coupling.", "The remaining notes are on the crystal's structure and ground state.", "Nearly all the compounds of Fr from which the hull is built are copies of like elements' compounds, so a missing competing phase is likelier than usual.", "The gap in r²SCAN+rVV10 is typically 20 to 30% too narrow, by our tests."], "values": {"mean_charges_e": {"Fr": 0.81, "Rb": 0.82, "Ti": 1.67, "Se": -1.1}, "mean_basin_volumes_Å3": {"Fr": 44.9, "Rb": 29.7, "Ti": 11.2, "Se": 44.3}}, "structure": {"cell": {"a": 14.251, "b": 7.33, "c": 10.362, "beta": 125.73}, "sites": [["Fr", "4i", 0.1965, 0, 0.8231], ["Rb", "4i", 0.4177, 0, 0.6437], ["Ti", "4i", 0.119, 0, 0.1839], ["Se", "4g", 0, 0.2492, 0], ["Se", "4i", 0.1201, 0, 0.4088], ["Se", "4i", 0.3053, 0, 0.248]], "relaxed_in": "r²SCAN+rVV10", "starting_structure": "a guess, made by putting other elements into another crystal's structure, with its cell estimated from like compounds, by learned potentials and a fit to DFT's volumes"}, "ground_state": {"method": "r²SCAN+rVV10", "program": "our DFT code", "energy_above_hull_meV_per_atom": 14, "magnetic_order": "none"}, "run_times": {"this_property": ["Our DFT code, r²SCAN+rVV10 single point with Bader charges (12 atoms, 100 k-points): 18 s on 16 vCPUs (Intel Xeon)."]}}